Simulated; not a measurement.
{"series": "The 180° wall on (11-20), the armchair inversion boundary, in GaN alloyed with Sc, in arrangement 1", "what_changes": "the share of its Ga that is replaced", "about": "These values are gathered from the members' own records, and the series may have further members that aren't given here. A pair of members is compared in the methods that have both. The methods disagree on it if two put it in opposite orders, each by more than any stated margin, and it's otherwise too close to tell if one is within that margin. Signs are counted likewise. A percentage is null where the mean size is within the margin. Agreement between methods doesn't show that they're right.", "quantities": [{"quantity": "the wall's energy, in mJ/m²", "methods_and_checks": ["Plane-wave PAW DFT at 0 K in the DFT code. The structures are r²SCAN+rVV10's, and the other methods are single points on those, scaled to their own lattices. No directly measured wall energy was found to check these against."], "members": [{"member": "6.7%", "r²SCAN+rVV10": 362.0, "r²SCAN": 340.0, "PBEsol": 336.0, "LDA": 365.0, "HSE06": 328.0}, {"member": "12.5%", "r²SCAN+rVV10": 341.0, "r²SCAN": 320.0, "PBEsol": 314.0, "LDA": 342.0, "HSE06": 308.0}, {"member": "18.3%", "r²SCAN+rVV10": 319.0, "r²SCAN": 300.0, "PBEsol": 293.0, "LDA": 318.0, "HSE06": 289.0}, {"member": "25.0%", "r²SCAN+rVV10": 301.0, "r²SCAN": 283.0, "PBEsol": 275.0, "LDA": 298.0, "HSE06": 272.0}, {"member": "31.7%", "r²SCAN+rVV10": 277.0, "r²SCAN": 262.0, "PBEsol": 253.0, "LDA": 274.0, "HSE06": 251.0}, {"member": "37.5%", "r²SCAN+rVV10": 247.0, "r²SCAN": 234.0, "PBEsol": 225.0, "LDA": 242.0, "HSE06": 225.0}, {"member": "43.3%", "r²SCAN+rVV10": 221.0, "r²SCAN": 210.0, "PBEsol": 201.0, "LDA": 216.0, "HSE06": 202.0}, {"member": "50.0%", "r²SCAN+rVV10": 191.0, "r²SCAN": 183.0, "PBEsol": 176.0, "LDA": 187.0, "HSE06": 177.0}], "agreement": {"margin": 10.0, "all methods": {"on_each_member's_sign": {"agree": 8, "disagree": 0}, "on_each_pair's_order": {"agree": 28, "disagree": 0}}, "r²SCAN against r²SCAN+rVV10": {"on_each_member's_sign": {"agree": 8, "disagree": 0}, "on_each_pair's_order": {"agree": 28, "disagree": 0}, "mean_difference": -15.9, "mean_absolute_difference_as_percent_of_the_mean_size": 5.6, "mean_absolute_difference_in_changes_between_members_as_percent_of_their_mean_size": 8.3}, "PBEsol against r²SCAN+rVV10": {"on_each_member's_sign": {"agree": 8, "disagree": 0}, "on_each_pair's_order": {"agree": 28, "disagree": 0}, "mean_difference": -23.2, "mean_absolute_difference_as_percent_of_the_mean_size": 8.2, "mean_absolute_difference_in_changes_between_members_as_percent_of_their_mean_size": 6.3}, "LDA against r²SCAN+rVV10": {"on_each_member's_sign": {"agree": 8, "disagree": 0}, "on_each_pair's_order": {"agree": 28, "disagree": 0}, "mean_difference": -2.12, "mean_absolute_difference_as_percent_of_the_mean_size": 1.1, "mean_absolute_difference_in_changes_between_members_as_percent_of_their_mean_size": 4.7}, "HSE06 against r²SCAN+rVV10": {"on_each_member's_sign": {"agree": 8, "disagree": 0}, "on_each_pair's_order": {"agree": 28, "disagree": 0}, "mean_difference": -25.9, "mean_absolute_difference_as_percent_of_the_mean_size": 9.2, "mean_absolute_difference_in_changes_between_members_as_percent_of_their_mean_size": 11.6}}}, {"quantity": "the mean barrier to one step of the wall, in mJ/m²", "methods_and_checks": ["Plane-wave PAW DFT at 0 K in the DFT code. The structures are r²SCAN+rVV10's, and the other methods are single points on those, scaled to their own lattices. These barriers are for a periodic cell, and none has been checked against a measurement. In AlN eight defects' effects on one changed by 100% of their mean size, on average, in a cell of twice the area. The wall was held flat, so that all the rows of atoms in one plane reverse together. A wall that moves row by row meets lower barriers."], "members": [{"member": "6.7%", "r²SCAN+rVV10": 299.0, "r²SCAN": 297.0, "PBEsol": 285.0, "LDA": 304.0, "HSE06": 299.0}, {"member": "12.5%", "r²SCAN+rVV10": 275.0, "r²SCAN": 274.0, "PBEsol": 261.0, "LDA": 277.0, "HSE06": 275.0}, {"member": "18.3%", "r²SCAN+rVV10": 253.0, "r²SCAN": 252.0, "PBEsol": 238.0, "LDA": 253.0, "HSE06": 252.0}, {"member": "25.0%", "r²SCAN+rVV10": 210.0, "r²SCAN": 209.0, "PBEsol": 198.0, "LDA": 211.0, "HSE06": 209.0}, {"member": "31.7%", "r²SCAN+rVV10": 180.0, "r²SCAN": 180.0, "PBEsol": 169.0, "LDA": 180.0, "HSE06": 181.0}, {"member": "37.5%", "r²SCAN+rVV10": 155.0, "r²SCAN": 155.0, "PBEsol": 144.0, "LDA": 153.0, "HSE06": 155.0}, {"member": "43.3%", "r²SCAN+rVV10": 141.0, "r²SCAN": 141.0, "PBEsol": 130.0, "LDA": 138.0, "HSE06": 141.0}, {"member": "50.0%", "r²SCAN+rVV10": 102.0, "r²SCAN": 103.0, "PBEsol": 95.0, "LDA": 100.0, "HSE06": 104.0}], "agreement": {"margin": 10.0, "all methods": {"on_each_member's_sign": {"agree": 8, "disagree": 0}, "on_each_pair's_order": {"agree": 28, "disagree": 0}}, "r²SCAN against r²SCAN+rVV10": {"on_each_member's_sign": {"agree": 8, "disagree": 0}, "on_each_pair's_order": {"agree": 28, "disagree": 0}, "mean_difference": -0.5, "mean_absolute_difference_as_percent_of_the_mean_size": 0.4, "mean_absolute_difference_in_changes_between_members_as_percent_of_their_mean_size": 1.3}, "PBEsol against r²SCAN+rVV10": {"on_each_member's_sign": {"agree": 8, "disagree": 0}, "on_each_pair's_order": {"agree": 28, "disagree": 0}, "mean_difference": -11.9, "mean_absolute_difference_as_percent_of_the_mean_size": 5.9, "mean_absolute_difference_in_changes_between_members_as_percent_of_their_mean_size": 3.4}, "LDA against r²SCAN+rVV10": {"on_each_member's_sign": {"agree": 8, "disagree": 0}, "on_each_pair's_order": {"agree": 28, "disagree": 0}, "mean_difference": 0.125, "mean_absolute_difference_as_percent_of_the_mean_size": 0.9, "mean_absolute_difference_in_changes_between_members_as_percent_of_their_mean_size": 3.6}, "HSE06 against r²SCAN+rVV10": {"on_each_member's_sign": {"agree": 8, "disagree": 0}, "on_each_pair's_order": {"agree": 28, "disagree": 0}, "mean_difference": 0.125, "mean_absolute_difference_as_percent_of_the_mean_size": 0.3, "mean_absolute_difference_in_changes_between_members_as_percent_of_their_mean_size": 1.3}}}]}